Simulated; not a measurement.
{"series": "Wet etching of SiH₃–SiH₃ by HO₂⁻, as an oxidant", "what_changes": "the number of explicit waters", "about": "These values are gathered from the members' own records, and the series may have further members that aren't given here. A pair of members is compared in the methods that have both. The methods disagree on it if two put it in opposite orders, each by more than any stated margin, and it's otherwise too close to tell if one is within that margin. Signs are counted likewise. A percentage is null where the mean size is within the margin. Agreement between methods doesn't show that they're right.", "quantities": [{"quantity": "the free-energy barrier at 25 °C, in kJ/mol, as the largest rise from the separate reactants, their complex or an intermediate", "methods_and_checks": ["Each cluster is a free molecule, whose name gives the bond that breaks after a dash, or as atoms 1 and 2 of its SMILES, and one step's rate isn't a film's etch rate. The functionals' values are def2-TZVPD single points by PySCF 2.15.1, in SMD water unless another continuum is named, on B3LYP-D4's structures, which a learned potential proposed, and with B3LYP-D4's vibrations. Any CCSD(T) is Psi4 1.11's DLPNO, with MP2's correction to the basis limit and ωB97M-V's solvation. The separate reactants are the cluster alone, and the etchant with its waters, each at 1 mol/L but for water, which is pure. Every method's barrier is along the path whose top is the lowest found by ωB97M-V, though it may start from a minimum beside that path, and every method's highest free energy is on that same path, which needn't be the lowest by the other methods. These calculations missed their check against measurements. ωB97M-V's barriers are 13 kJ/mol (17%) off on average for molecules in water, and order 49 of 53 clearly different pairs rightly, but its differences are about as far off as the measured ones are large. Against films' etch rates it's 27 kJ/mol (30%) off for Si, Ge and their compounds, and 44 (54%) too low for metals' oxides. It orders only 24 of 35 clear pairs of films rightly, and wrongly makes nitride faster than silica in dilute HF, and Ge slower than Si in H₂O₂.", {"for": ["no further water molecules", "1 further water molecule"], "about": "The continuum alone hydrates a small ion too weakly, so with few waters the separate reactants lie too high, by tens of kJ/mol where there are none, and the levels above them are too low. The barrier can still be much higher, with so little water to carry a proton or hydrate the group that leaves."}, "In our oxidations by peroxides, ωB97M-V is on average 14 kJ/mol (about 12% of the barrier) above CCSD(T) at 100 highest saddles whose O–O is over 1.7 Å, by up to 49, but on average level with it at 292 shorter ones. So a barrier with a long O–O is probably too high, and its choice between two mechanisms with unlike O–O lengths is unreliable.", "The products' complex is the lowest oxidised form that was found, which may lie further steps beyond the last saddle."], "members": [{"member": "no further water molecules", "note": "Oxidation in several steps.", "ωB97M-V": 30.2, "PBE0-D3(BJ)": 31.8, "LC-ωPBE-D3(BJ)": 38.9, "CCSD(T)": 31.3}, {"member": "1 further water molecule", "note": "Oxidation in several steps.", "ωB97M-V": 37.7, "PBE0-D3(BJ)": 29.8, "r²SCAN-D4": 24.8, "LC-ωPBE-D3(BJ)": 60.9, "CCSD(T)": 30.8, "ωB97M-V in C-PCM": 27.7}, {"member": "2 further water molecules", "note": "Oxidation in several steps.", "ωB97M-V": 57.2, "PBE0-D3(BJ)": 50.1, "r²SCAN-D4": 29.3, "LC-ωPBE-D3(BJ)": 85.2, "CCSD(T)": 48.9, "ωB97M-V in C-PCM": 46.9}, {"member": "3 further water molecules", "note": "Oxidation in several steps.", "ωB97M-V": 64.3, "PBE0-D3(BJ)": 57.9, "r²SCAN-D4": 43.7, "LC-ωPBE-D3(BJ)": 88.6, "CCSD(T)": 57.9, "ωB97M-V in C-PCM": 55.3}, {"member": "4 further water molecules", "note": "Oxidation in several steps.", "ωB97M-V": 78.3, "PBE0-D3(BJ)": 66.0, "r²SCAN-D4": 46.4, "LC-ωPBE-D3(BJ)": 108.5, "CCSD(T)": 71.5, "ωB97M-V in C-PCM": 66.1}, {"member": "6 further water molecules", "note": "Oxidation in several steps.", "ωB97M-V": 76.0, "PBE0-D3(BJ)": 63.9, "r²SCAN-D4": 43.6, "LC-ωPBE-D3(BJ)": 105.5, "ωB97M-V in C-PCM": 64.8}]}, {"quantity": "the path's highest free energy above the separate reactants at 25 °C, in kJ/mol", "methods_and_checks": ["Each cluster is a free molecule, whose name gives the bond that breaks after a dash, or as atoms 1 and 2 of its SMILES, and one step's rate isn't a film's etch rate. The functionals' values are def2-TZVPD single points by PySCF 2.15.1, in SMD water unless another continuum is named, on B3LYP-D4's structures, which a learned potential proposed, and with B3LYP-D4's vibrations. Any CCSD(T) is Psi4 1.11's DLPNO, with MP2's correction to the basis limit and ωB97M-V's solvation. The separate reactants are the cluster alone, and the etchant with its waters, each at 1 mol/L but for water, which is pure. Every method's barrier is along the path whose top is the lowest found by ωB97M-V, though it may start from a minimum beside that path, and every method's highest free energy is on that same path, which needn't be the lowest by the other methods. These calculations missed their check against measurements. ωB97M-V's barriers are 13 kJ/mol (17%) off on average for molecules in water, and order 49 of 53 clearly different pairs rightly, but its differences are about as far off as the measured ones are large. Against films' etch rates it's 27 kJ/mol (30%) off for Si, Ge and their compounds, and 44 (54%) too low for metals' oxides. It orders only 24 of 35 clear pairs of films rightly, and wrongly makes nitride faster than silica in dilute HF, and Ge slower than Si in H₂O₂.", {"for": ["no further water molecules", "1 further water molecule"], "about": "The continuum alone hydrates a small ion too weakly, so with few waters the separate reactants lie too high, by tens of kJ/mol where there are none, and the levels above them are too low. The barrier can still be much higher, with so little water to carry a proton or hydrate the group that leaves."}, "In our oxidations by peroxides, ωB97M-V is on average 14 kJ/mol (about 12% of the barrier) above CCSD(T) at 100 highest saddles whose O–O is over 1.7 Å, by up to 49, but on average level with it at 292 shorter ones. So a barrier with a long O–O is probably too high, and its choice between two mechanisms with unlike O–O lengths is unreliable.", "The products' complex is the lowest oxidised form that was found, which may lie further steps beyond the last saddle."], "members": [{"member": "no further water molecules", "ωB97M-V": 30.2, "PBE0-D3(BJ)": 31.5, "r²SCAN-D4": 28.4, "LC-ωPBE-D3(BJ)": 37.9, "CCSD(T)": 31.3, "ωB97M-V in C-PCM": 30.8}, {"member": "1 further water molecule", "ωB97M-V": 37.7, "PBE0-D3(BJ)": 29.8, "r²SCAN-D4": 24.8, "LC-ωPBE-D3(BJ)": 60.9, "CCSD(T)": 30.8, "ωB97M-V in C-PCM": 20.6}, {"member": "2 further water molecules", "ωB97M-V": 57.2, "PBE0-D3(BJ)": 50.1, "r²SCAN-D4": 29.3, "LC-ωPBE-D3(BJ)": 85.2, "CCSD(T)": 48.9, "ωB97M-V in C-PCM": 46.9}, {"member": "3 further water molecules", "ωB97M-V": 64.3, "PBE0-D3(BJ)": 57.9, "r²SCAN-D4": 43.7, "LC-ωPBE-D3(BJ)": 88.6, "CCSD(T)": 57.9, "ωB97M-V in C-PCM": 55.3}, {"member": "4 further water molecules", "ωB97M-V": 78.3, "PBE0-D3(BJ)": 66.0, "r²SCAN-D4": 46.4, "LC-ωPBE-D3(BJ)": 108.5, "CCSD(T)": 71.5, "ωB97M-V in C-PCM": 66.1}, {"member": "6 further water molecules", "ωB97M-V": 76.0, "PBE0-D3(BJ)": 63.9, "r²SCAN-D4": 43.6, "LC-ωPBE-D3(BJ)": 105.5, "ωB97M-V in C-PCM": 64.8}], "agreement": {"margin": 4.0, "all methods": {"on_each_member's_sign": {"agree": 6, "disagree": 0}, "on_each_pair's_order": {"agree": 9, "disagree": 1, "too_close_to_tell": 5}}, "PBE0-D3(BJ) against ωB97M-V": {"on_each_member's_sign": {"agree": 6, "disagree": 0}, "on_each_pair's_order": {"agree": 13, "disagree": 0, "too_close_to_tell": 2}, "mean_difference": -7.42, "mean_absolute_difference_as_percent_of_the_mean_size": 13.7, "mean_absolute_difference_in_changes_between_members_as_percent_of_their_mean_size": 23.7}, "r²SCAN-D4 against ωB97M-V": {"on_each_member's_sign": {"agree": 6, "disagree": 0}, "on_each_pair's_order": {"agree": 10, "disagree": 0, "too_close_to_tell": 5}, "mean_difference": -21.2, "mean_absolute_difference_as_percent_of_the_mean_size": 37.1, "mean_absolute_difference_in_changes_between_members_as_percent_of_their_mean_size": 59.9}, "LC-ωPBE-D3(BJ) against ωB97M-V": {"on_each_member's_sign": {"agree": 6, "disagree": 0}, "on_each_pair's_order": {"agree": 13, "disagree": 0, "too_close_to_tell": 2}, "mean_difference": 23.8, "mean_absolute_difference_as_percent_of_the_mean_size": 41.6, "mean_absolute_difference_in_changes_between_members_as_percent_of_their_mean_size": 37.3}, "ωB97M-V in C-PCM against ωB97M-V": {"on_each_member's_sign": {"agree": 6, "disagree": 0}, "on_each_pair's_order": {"agree": 13, "disagree": 1, "too_close_to_tell": 1}, "mean_difference": -9.87, "mean_absolute_difference_as_percent_of_the_mean_size": 17.6, "mean_absolute_difference_in_changes_between_members_as_percent_of_their_mean_size": 27.3}, "CCSD(T) against ωB97M-V": {"on_each_member's_sign": {"agree": 5, "disagree": 0}, "on_each_pair's_order": {"agree": 9, "disagree": 0, "too_close_to_tell": 1}, "mean_difference": -5.46, "mean_absolute_difference_as_percent_of_the_mean_size": 11.0, "mean_absolute_difference_in_changes_between_members_as_percent_of_their_mean_size": 15.7}}}]}